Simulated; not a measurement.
{"material": "P4/mmm MnPt(001) on Fm-3m BaS(100)", "family": "metals on semiconductors and insulators", "design": {"substrate": "BaS", "film": "MnPt", "fit": 1}, "method": "One abrupt interface between two stoichiometric slabs in vacuum, at 0 K, with the film strained to the substrate. Indices are on the axes of each space group's standard setting. Each crystal was relaxed beforehand in r²SCAN+rVV10 in VASP. The learned potential PET-MAD ranked its faces and endings, and with D3 chose the arrangement, and but for magnetic metals and some other magnets set the film's thinning and inner displacements and each slab's far face, which DFT holds as they are. r²SCAN+rVV10 in our DFT code (PAW, 480 eV, dipole correction) relaxed up to 6 Å on each side of the interface, and the same atoms of each slab alone, for up to three pairs of endings. The values are those of the pair with the highest work of separation less the cost of its two cuts, which is the potential's less what the bare slabs gain in DFT. Band edges are those of the unstrained bulk crystals in HSE06, plus any spin–orbit shift from r²SCAN in VASP, lined up by the atoms' potentials in each slab's middle, and followed to the interface along any field there.", "check_against_measurements": {"summary": "The barriers were compared with published measurements on 249 pairs, whatever face was measured and with a pair's two barriers related by its measured gap, and were 0.45 eV off for electrons and 0.53 for holes (root mean square), with the largest misses on wide gaps. Their differences between two substrates under one metal beat predicting none, though for electrons only narrowly without the gaps of over 5 eV, but those between two metals on one substrate didn't: they were 0.44 eV off against 0.38, though 70% of those measured at 0.2 eV or more had the right sign. The works were compared with those of 62 pairs, mostly from liquid drops on ceramics or glass and then raised by 28% (the median by which the solid metals' calculated surface energies exceed their liquids' measured surface tensions), and were 0.76 J/m² too high on average, most of all on nitrides, SiC and diamond, and their differences were worse than predicting none (1.04 against 0.54 J/m²). The dipole is unchecked. Where two metals' barriers were calculated to differ by 0.65 eV or more, the measured difference was typically a third of that, so a ranking of metals is the calculation's, and may not hold in real contacts. The 25 electron barriers that were calculated at 0.6 eV or less, with 1.5 eV or more for holes, were 0.5 eV too low on average. About a fifth of the library was added after this comparison: most of its magnets, ordered alloys and semimetals, every crystal of over 24 atoms, and those with Pr, Nd or a noble gas. Eleven electron barriers with those metals, seven of them Cr's, were then 0.77 eV off, or 0.43 without Cr on BN, which was 2.2 eV too low. Three more were stopped unfinished.", "properties": {"electron barrier": {"bar": "missed, with an error in a change of substrate of 0.63 eV, against a bar of 0.40 and 1.31 for predicting no change", "least_change_taken_as_resolved": "0.65 eV"}, "hole barrier": {"bar": "missed, with an error in a change of substrate of 0.80 eV, against a bar of 0.40 and 1.71 for predicting no change", "least_change_taken_as_resolved": "0.8 eV"}}, "failed": {"a barrier's change between two metals on one substrate": "an error of 0.44 eV, against a bar of 0.40 and 0.38 for predicting no change", "work of separation": "an error in a change of 1.04 J/m², against a bar of 0.45 and 0.54 for predicting no change"}}, "known_limit": "Against measurements of liquid metals on crystals with a gap, this method's works of separation did worse than predicting no change. They are those of ideal, clean faces, and can be many times the measured ones, above all on diamond, SiC and nitrides. Our DFT code often warns that a k-mesh, which is shifted off Γ, lacks the crystal's symmetry. For 107 bulk crystals with that warning, the HSE06 gaps were within 0.1 eV of VASP's. Its effect on the slabs is untested.", "warnings": ["r²SCAN often makes a magnetic metal's moments too large, as it may MnPt's.", "Nothing tests how far the two crystals would react in time, or whether this interface could be grown. Other faces, endings or oxygen contents can give very different values."], "substrate": {"formula": "BaS", "space_group": "Fm-3m", "lattice_lengths_A": [6.388, 6.388, 6.388], "face": "(100)", "cells_in_the_ending": 1, "outer_planes_before_relaxing": "BaS, BaS at 3.2 Å", "on_the_relaxed_bare_face": "each element's outermost atom lies at a depth of 0.0 Å for Ba and 0.0 Å for S", "hse06_gap_eV": 3.07, "r2scan_rvv10_gap_without_spin_orbit_coupling_eV": 2.5, "spin_orbit_coupling_included": true, "bare_ionisation_energy_eV": 4.92, "bare_electron_affinity_eV": 1.86}, "film": {"formula": "MnPt", "space_group": "P4/mmm", "lattice_lengths_A": [2.826, 2.826, 3.649], "face": "(001)", "cells_in_the_ending": 1, "outer_planes_before_relaxing": "Pt₂, Mn₂ at 1.8 Å", "on_the_relaxed_bare_face": "each element's outermost atom lies at a depth of 0.0 Å for Pt and 1.6 Å for Mn", "note": "The lattice lengths are the unstrained crystal's, and the bare levels the strained film's.", "bare_work_function_eV": 5.16}, "fit": "5 cells of MnPt(001) on 4 of BaS(100), with [310] along [011], in 81.6 Å² and 128 atoms; the film is strained by +1.1% and +1.1% in the plane and −1.2% along its normal", "values": {"electron_barrier_eV": 1.0, "hole_barrier_eV": 2.07, "work_of_separation_J_per_m2": 1.2, "shortest_distance_across_A": 2.68, "interface_dipole_eV": 2.31}, "standard_errors": {}, "definitions": {"electron_barrier_eV": "The substrate's conduction edge less the Fermi level.", "hole_barrier_eV": "The Fermi level less the substrate's valence edge.", "work_of_separation_J_per_m2": "The energy to part the interface into two relaxed slabs, with the film still strained.", "shortest_distance_across_A": "The shortest distance between an atom of the substrate and one of the film.", "interface_dipole_eV": "How far joining raises the film's levels against the substrate's, from where a common vacuum level puts them."}, "search": ["the learned potential PET-MAD, with D3's dispersion, relaxed 32 placings of 2 pairs of endings, and has a work of separation of 1.21 J/m² for this one", "BaS ends, before relaxing and in one cell of its face, in BaS, BaS at 3.2 Å", "MnPt ends, before relaxing and in one cell of its face, in Pt₂, Mn₂ at 1.8 Å", "the potential has no spin, and was given V in place of Mn", "in the search, magnetic MnPt kept its bulk's structure throughout"], "other_endings": ["in the same DFT with MnPt ending in Mn₂, Pt₂ at 1.8 Å, which ranks 0.67 J/m² behind: electron barrier 0.20 eV, hole barrier 2.87 eV, dipole +2.32 eV and work of separation 0.70 J/m², with a bare work function of 4.37 eV for MnPt and Mn–S nearest across (its joined cell's furthest atom, of Mn, moved 0.28 Å; less sure, for charge in r²SCAN's own bands)"], "bonding": "shortest distance across 2.68 Å (Pt–S, the film's atom first); contacts within 1.17 times their covalent radii and 0.7 Å of both atoms' shortest: Pt–S 2.5 per nm² at 2.68 Å, Pt–Ba 12.3 per nm² at 2.89–3.38 Å", "magnetism": ["bulk MnPt is antiferromagnetic, with 4.0 µB on Mn, which came lowest from 6 collinear starts in VASP's r²SCAN before it was relaxed, by 72 meV for each magnetic atom; longer and non-collinear orders weren't tried, and the real crystal's may differ", "in our DFT code's spheres, which differ from VASP's, its magnetic atoms nearest the interface have 3.9 µB on Mn, against 4.0 µB on Mn at the bare face; inside the slab they have 4.0 µB on Mn", "MnPt's cells are counted as magnetic ones, and its slab's moments needn't cancel", "with spins started as in the bulk, the joined cell has 0.0 µB, and its parts 0.0"], "moments_of_the_structures_atoms_bohr_magnetons": [0.0, -0.0, 0.0, 0.0, 0.0, 0.0, 0.0, 0.0, 0.0, 0.0, 0.0, 0.0, 0.0, -0.0, -0.0, 0.0, 0.0, -0.0, -0.0, 0.0, 0.0, -0.0, -0.01, 0.0, 0.0, -0.0, 0.0, -0.0, -0.0, 0.0, 0.0, -0.0, -0.0, 0.0, 0.01, -0.0, 0.0, -0.0, 0.0, -0.0, -0.0, -0.0, -0.0, -0.0, -0.0, -0.0, -0.0, -0.0, 4.29, -4.29, 0.0, -0.0, 4.05, -4.05, -0.0, -0.0, 4.05, -4.04, -0.02, -0.0, 3.94, -3.94, 0.0, -0.0, 4.29, -4.29, -0.0, -0.0, 4.05, -4.05, 0.0, 0.0, 4.05, -4.04, 0.03, 0.02, 3.94, -3.91, -0.0, -0.0, 4.29, -4.29, 0.0, 0.0, 4.05, -4.05, -0.0, -0.0, 4.04, -4.05, -0.02, -0.02, 3.91, -3.94, 0.0, 0.0, 4.29, -4.29, 0.0, -0.0, 4.05, -4.05, 0.0, 0.0, 4.05, -4.05, 0.0, 0.02, 3.94, -3.94, 0.0, -0.0, 4.29, -4.29, -0.0, 0.0, 4.05, -4.05, 0.0, -0.0, 4.04, -4.05, 0.02, -0.03, 3.94, -3.94, -0.0, 0.0], "structure": {"cell_A": [[9.034, 0.0, 0.0], [0.0, 9.034, 0.0], [0.0, 0.0, 44.8]], "symbols": "Ba S Ba S Ba S Ba S Ba S Ba S Ba S Ba S Ba S Ba S Ba S Ba S Ba S Ba S Ba S Ba S Ba S Ba S Ba S Ba S Ba S Ba S Ba S Ba S Mn Mn Pt Pt Mn Mn Pt Pt Mn Mn Pt Pt Mn Mn Pt Pt Mn Mn Pt Pt Mn Mn Pt Pt Mn Mn Pt Pt Mn Mn Pt Pt Mn Mn Pt Pt Mn Mn Pt Pt Mn Mn Pt Pt Mn Mn Pt Pt Mn Mn Pt Pt Mn Mn Pt Pt Mn Mn Pt Pt Mn Mn Pt Pt Mn Mn Pt Pt Mn Mn Pt Pt Mn Mn Pt Pt Mn Mn Pt Pt", "substrate_atoms": 48, "positions_from_the_learned_potential_A": [[2.26, 2.26, 6.81], [0.0, 0.0, 6.82], [0.0, 0.0, 9.95], [2.26, 2.26, 9.94], [2.26, 2.26, 13.16], [0.0, 0.0, 13.16], [0.0, 0.0, 16.35], [2.26, 2.26, 16.35], [2.26, 2.27, 19.56], [0.01, 0.0, 19.49], [0.01, 9.02, 22.59], [2.26, 2.29, 22.87], [2.26, 6.78, 6.81], [0.0, 4.52, 6.82], [0.0, 4.52, 9.95], [2.26, 6.78, 9.94], [2.26, 6.78, 13.16], [-0.0, 4.52, 13.16], [-0.0, 4.52, 16.35], [2.26, 6.78, 16.35], [2.27, 6.78, 19.56], [9.03, 4.52, 19.55], [0.01, 4.54, 22.73], [2.28, 6.76, 22.87], [6.78, 2.26, 6.81], [4.52, 0.0, 6.82], [4.52, 0.0, 9.95], [6.78, 2.26, 9.94], [6.78, 2.26, 13.16], [4.52, -0.0, 13.16], [4.52, -0.0, 16.35], [6.78, 2.26, 16.35], [6.78, 2.26, 19.56], [4.52, 0.01, 19.55], [4.52, 0.02, 22.73], [6.79, 2.24, 22.88], [6.78, 6.78, 6.81], [4.52, 4.52, 6.82], [4.52, 4.52, 9.95], [6.78, 6.78, 9.94], [6.78, 6.78, 13.16], [4.52, 4.52, 13.16], [4.52, 4.52, 16.35], [6.78, 6.78, 16.35], [6.78, 6.78, 19.56], [4.52, 4.52, 19.49], [4.53, 4.51, 22.59], [6.78, 6.81, 22.86], [8.19, 1.93, 37.99], [7.29, 8.26, 37.99], [6.38, 1.03, 36.19], [0.06, 0.13, 36.19], [8.19, 1.93, 34.38], [7.29, 8.26, 34.38], [6.38, 1.03, 32.58], [0.06, 0.13, 32.58], [8.19, 1.93, 30.78], [7.29, 8.26, 30.78], [6.38, 1.03, 28.98], [0.06, 0.13, 28.98], [8.19, 1.93, 27.18], [7.29, 8.26, 27.18], [6.38, 1.03, 25.37], [0.06, 0.13, 25.37], [0.96, 7.35, 37.99], [0.06, 4.64, 37.99], [8.19, 6.45, 36.19], [1.87, 5.55, 36.19], [0.96, 7.35, 34.38], [0.06, 4.64, 34.38], [8.19, 6.45, 32.58], [1.87, 5.55, 32.58], [0.96, 7.35, 30.78], [0.06, 4.64, 30.78], [8.19, 6.45, 28.98], [1.87, 5.55, 28.98], [0.96, 7.35, 27.18], [0.06, 4.64, 27.18], [8.19, 6.45, 25.37], [1.87, 5.55, 25.37], [4.58, 0.13, 37.99], [3.67, 6.45, 37.99], [2.77, 8.26, 36.19], [5.48, 7.35, 36.19], [4.58, 0.13, 34.38], [3.67, 6.45, 34.38], [2.77, 8.26, 32.58], [5.48, 7.35, 32.58], [4.58, 0.13, 30.78], [3.67, 6.45, 30.78], [2.77, 8.26, 28.98], [5.48, 7.35, 28.98], [4.58, 0.13, 27.18], [3.67, 6.45, 27.18], [2.77, 8.26, 25.37], [5.48, 7.35, 25.37], [6.38, 5.55, 37.99], [5.48, 2.84, 37.99], [4.58, 4.64, 36.19], [7.29, 3.74, 36.19], [6.38, 5.55, 34.38], [5.48, 2.84, 34.38], [4.58, 4.64, 32.58], [7.29, 3.74, 32.58], [6.38, 5.55, 30.78], [5.48, 2.84, 30.78], [4.58, 4.64, 28.98], [7.29, 3.74, 28.98], [6.38, 5.55, 27.18], [5.48, 2.84, 27.18], [4.58, 4.64, 25.37], [7.29, 3.74, 25.37], [2.77, 3.74, 37.99], [1.87, 1.03, 37.99], [0.96, 2.84, 36.19], [3.67, 1.93, 36.19], [2.77, 3.74, 34.38], [1.87, 1.03, 34.38], [0.96, 2.84, 32.58], [3.67, 1.93, 32.58], [2.77, 3.74, 30.78], [1.87, 1.03, 30.78], [0.96, 2.84, 28.98], [3.67, 1.93, 28.98], [2.77, 3.74, 27.18], [1.87, 1.03, 27.18], [0.96, 2.84, 25.37], [3.67, 1.93, 25.37]], "relaxed_positions_A": [[2.26, 2.26, 6.81], [0.0, 0.0, 6.82], [0.0, 0.0, 9.95], [2.26, 2.26, 9.94], [2.26, 2.26, 13.16], [0.0, 0.0, 13.16], [0.0, 0.0, 16.35], [2.26, 2.26, 16.35], [2.25, 2.26, 19.57], [0.0, -0.01, 19.51], [0.01, 9.0, 22.67], [2.25, 2.27, 22.86], [2.26, 6.78, 6.81], [0.0, 4.52, 6.82], [0.0, 4.52, 9.95], [2.26, 6.78, 9.94], [2.26, 6.78, 13.16], [0.0, 4.52, 13.16], [0.0, 4.52, 16.35], [2.26, 6.78, 16.35], [2.26, 6.76, 19.57], [9.02, 4.51, 19.54], [-0.02, 4.51, 22.73], [2.25, 6.7, 22.84], [6.78, 2.26, 6.81], [4.52, 0.0, 6.82], [4.52, 0.0, 9.95], [6.78, 2.26, 9.94], [6.78, 2.26, 13.16], [4.52, 0.0, 13.16], [4.52, 0.0, 16.35], [6.78, 2.26, 16.35], [6.77, 2.24, 19.57], [4.51, -0.01, 19.54], [4.49, -0.01, 22.73], [6.77, 2.19, 22.85], [6.78, 6.78, 6.81], [4.52, 4.52, 6.82], [4.52, 4.52, 9.95], [6.78, 6.78, 9.94], [6.78, 6.78, 13.16], [4.52, 4.52, 13.16], [4.52, 4.52, 16.35], [6.78, 6.78, 16.35], [6.77, 6.77, 19.57], [4.52, 4.51, 19.51], [4.53, 4.49, 22.67], [6.77, 6.79, 22.86], [8.2, 1.95, 37.9], [7.29, 8.28, 37.9], [6.39, 1.05, 36.1], [0.07, 0.15, 36.1], [8.2, 1.95, 34.3], [7.29, 8.28, 34.3], [6.39, 1.05, 32.5], [0.07, 0.15, 32.5], [8.2, 1.95, 30.69], [7.29, 8.28, 30.69], [6.39, 1.05, 28.91], [0.07, 0.14, 28.91], [8.2, 2.0, 27.07], [7.23, 8.31, 27.05], [6.43, 1.09, 25.27], [0.08, 0.15, 25.55], [0.97, 7.37, 37.9], [0.07, 4.66, 37.9], [8.2, 6.47, 36.1], [1.87, 5.57, 36.1], [0.97, 7.37, 34.3], [0.07, 4.66, 34.3], [8.2, 6.47, 32.5], [1.87, 5.57, 32.5], [0.97, 7.37, 30.69], [0.07, 4.66, 30.69], [8.2, 6.47, 28.91], [1.88, 5.56, 28.91], [0.95, 7.3, 27.07], [0.1, 4.67, 26.98], [8.17, 6.5, 25.32], [1.92, 5.61, 25.27], [4.58, 0.15, 37.9], [3.68, 6.47, 37.9], [2.78, 8.28, 36.1], [5.49, 7.37, 36.1], [4.58, 0.15, 34.3], [3.68, 6.47, 34.3], [2.78, 8.28, 32.5], [5.49, 7.37, 32.5], [4.58, 0.15, 30.69], [3.68, 6.47, 30.69], [2.78, 8.28, 28.91], [5.48, 7.38, 28.91], [4.61, 0.15, 26.98], [3.69, 6.52, 27.07], [2.75, 8.28, 25.38], [5.51, 7.33, 25.33], [6.39, 5.57, 37.9], [5.49, 2.86, 37.9], [4.58, 4.66, 36.1], [7.29, 3.76, 36.1], [6.39, 5.57, 34.3], [5.49, 2.86, 34.3], [4.58, 4.66, 32.5], [7.29, 3.76, 32.5], [6.39, 5.57, 30.69], [5.49, 2.86, 30.69], [4.58, 4.66, 28.91], [7.3, 3.76, 28.91], [6.45, 5.57, 27.08], [5.46, 2.78, 27.07], [4.6, 4.67, 25.55], [7.26, 3.76, 25.38], [2.78, 3.76, 37.9], [1.87, 1.05, 37.9], [0.97, 2.86, 36.1], [3.68, 1.95, 36.1], [2.78, 3.76, 34.3], [1.87, 1.05, 34.3], [0.97, 2.86, 32.5], [3.68, 1.95, 32.5], [2.78, 3.76, 30.69], [1.87, 1.05, 30.69], [0.97, 2.86, 28.91], [3.68, 1.96, 28.91], [2.71, 3.79, 27.05], [1.93, 1.05, 27.08], [0.99, 2.81, 25.33], [3.66, 1.98, 25.32]], "largest_force_eV_per_A": 0.075}, "run_times": ["structure search with the learned potential PET-MAD and D3 (128 atoms): 113 s on 16 vCPUs (AMD EPYC).", "r²SCAN+rVV10 potentials and edges of a bulk crystal in our DFT code (2 atoms): 5 s on 16 vCPUs (AMD EPYC).", "HSE06 band edges of a bulk crystal in our DFT code (2 atoms): 8 s on 16 vCPUs (AMD EPYC).", "r²SCAN+rVV10 relaxation of a slab in our DFT code, 5 runs (48 to 128 atoms): 30 to 1,013 s each on 16 vCPUs (AMD EPYC).", "r²SCAN+rVV10 single point of a slab in our DFT code, 2 runs (128 atoms): 269 to 370 s each on 60 vCPUs (AMD EPYC, Intel Xeon).", "r²SCAN+rVV10 single point of a slab in our DFT code, 3 runs (48 to 80 atoms): 32 to 110 s each on 16 vCPUs (AMD EPYC)."]}